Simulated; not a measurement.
{"series": "The Σ33 (441)[1-10] symmetric tilt boundary in CsCl type crystals", "what_changes": "the crystal", "about": "These values are gathered from the members' own records, and the series may have further members that aren't given here. A pair of members is compared in the methods that have both. The methods disagree on it if two put it in opposite orders, each by more than any stated margin, and it's otherwise too close to tell if one is within that margin. Signs are counted likewise. A percentage is null where the mean size is within the margin. Agreement between methods doesn't show that they're right.", "quantities": [{"quantity": "the boundary's energy, in J/m²", "methods_and_checks": [{"for": ["CoAl"], "about": "DFT at 0 K in the DFT code, on the lowest form that a search with potentials found, but for any that was set aside. The boundary has the crystal's own composition. The parted faces keep the boundary's repeat, with no larger reconstruction, and may keep part of the boundary. A larger repeat or a further search may find a weaker cut. Our energies of conducting compounds' boundaries have no lab check, as we found no usable measurement."}, {"for": ["IrAl", "NiAl", "RhAl", "RuAl"], "about": "DFT at 0 K in the DFT code, on the lowest form that a search with potentials found, but for any that was set aside. r²SCAN relaxed it, and PBEsol and RPBE are single points, scaled to their own bulk volumes. The boundary has the crystal's own composition. The parted faces keep the boundary's repeat, with no larger reconstruction, and may keep part of the boundary. A larger repeat or a further search may find a weaker cut. Our energies of conducting compounds' boundaries have no lab check, as we found no usable measurement."}], "members": [{"member": "CoAl"}, {"member": "IrAl", "r²SCAN": 1.497, "PBEsol": 1.461, "RPBE": 1.257}, {"member": "NiAl", "r²SCAN": 1.355, "PBEsol": 1.277, "RPBE": 1.123}, {"member": "RhAl", "r²SCAN": 1.609, "PBEsol": 1.581, "RPBE": 1.367}, {"member": "RuAl", "note": "On average its cut runs about 2 Å to one side of the boundary's plane, so one face may keep most or all of the boundary.", "r²SCAN": 1.692, "PBEsol": 1.691, "RPBE": 1.507}]}, {"quantity": "the work of separation, in J/m²", "methods_and_checks": [{"for": ["CoAl"], "about": "DFT at 0 K in the DFT code, on the lowest form that a search with potentials found, but for any that was set aside. The boundary has the crystal's own composition. The parted faces keep the boundary's repeat, with no larger reconstruction, and may keep part of the boundary. A larger repeat or a further search may find a weaker cut. Our energies of conducting compounds' boundaries have no lab check, as we found no usable measurement."}, {"for": ["IrAl", "NiAl", "RhAl", "RuAl"], "about": "DFT at 0 K in the DFT code, on the lowest form that a search with potentials found, but for any that was set aside. r²SCAN relaxed it, and PBEsol and RPBE are single points, scaled to their own bulk volumes. The boundary has the crystal's own composition. The parted faces keep the boundary's repeat, with no larger reconstruction, and may keep part of the boundary. A larger repeat or a further search may find a weaker cut. Our energies of conducting compounds' boundaries have no lab check, as we found no usable measurement."}], "members": [{"member": "CoAl"}, {"member": "IrAl", "r²SCAN": 3.09, "PBEsol": 3.25, "RPBE": 2.52}, {"member": "NiAl", "r²SCAN": 2.59, "PBEsol": 2.74, "RPBE": 2.08}, {"member": "RhAl", "r²SCAN": 2.86, "PBEsol": 3.03, "RPBE": 2.3}, {"member": "RuAl", "note": "On average its cut runs about 2 Å to one side of the boundary's plane, so one face may keep most or all of the boundary.", "r²SCAN": 3.5, "PBEsol": 3.67, "RPBE": 2.91}]}, {"quantity": "the excess volume, in Å³/Å²", "methods_and_checks": [{"for": ["CoAl"], "about": "DFT at 0 K in the DFT code, on the lowest form that a search with potentials found, but for any that was set aside. The boundary has the crystal's own composition. The parted faces keep the boundary's repeat, with no larger reconstruction, and may keep part of the boundary. A larger repeat or a further search may find a weaker cut. Our energies of conducting compounds' boundaries have no lab check, as we found no usable measurement."}, {"for": ["IrAl", "NiAl", "RhAl", "RuAl"], "about": "DFT at 0 K in the DFT code, on the lowest form that a search with potentials found, but for any that was set aside. r²SCAN relaxed it, and PBEsol and RPBE are single points, scaled to their own bulk volumes. The boundary has the crystal's own composition. The parted faces keep the boundary's repeat, with no larger reconstruction, and may keep part of the boundary. A larger repeat or a further search may find a weaker cut. Our energies of conducting compounds' boundaries have no lab check, as we found no usable measurement."}], "members": [{"member": "CoAl"}, {"member": "IrAl", "r²SCAN": 0.45}, {"member": "NiAl", "r²SCAN": 0.28}, {"member": "RhAl", "r²SCAN": 0.42}, {"member": "RuAl", "note": "On average its cut runs about 2 Å to one side of the boundary's plane, so one face may keep most or all of the boundary.", "r²SCAN": 0.31}]}]}